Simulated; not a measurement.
{"formula": "Sr5Ir3O12", "space_group": "P-62m", "property": "magnetic ground state among collinear orders", "method": {"name": "r²SCAN", "program": "The DFT code, and the DFT code for spin–orbit coupling, in r²SCAN's locally collinear form", "known_error": "On oxides and halides that come out as metals without a U in our tests, it told rightly whether a magnet has a net moment or is an antiferromagnet in 25 of 44, and gave moments to 32 of 38 that have no magnetic order. Its competing phases and elements may have used one too. Put on one zero, their energies agreed within 0.13 meV per atom in nine of ten, but about one magnetic run in fifty ended in another state."}, "notes": ["The moments are spins alone, and a site's is that within a sphere whose radius is about 0.4 of its atom's shortest bond. That holds only a third to three quarters of a 4d or 5d ion's spin.", "A label such as O1 counts that element's sites, in the structure's order.", "The values with spin–orbit coupling rest on a further run, with no atom moved and the spins started along c. All the others leave it out.", "Without a U, r²SCAN can turn an insulating oxide or halide with moments into a metal.", "The magnetic orders were compared without spin–orbit coupling, which is strong on Ir, and can change which is lowest.", "r²SCAN can give a metal moments that are too large, or that the real one lacks, and can choose the wrong order."], "caution": "Some of these results are doubtful; see the notes after them.", "values": {"magnetic_order": "ferrimagnetic", "kind_of_order_is_decided_in_this_method": false, "net_moment_μB_per_formula_unit": 1.66, "magnetisation_T": 0.07, "site_moments_μB": {"Ir": [0.72, -0.72], "O1": [0.1, -0.1], "O2": [0.08, -0.07], "O3": [0.18, -0.18]}, "spin_polarisation_at_fermi_level_percent": -40, "with_spin_orbit": {"sizes_of_spin_moments_μB": {"Ir": 0.63, "O": {"from": 0.07, "to": 0.16}}, "net_spin_moment_μB_per_formula_unit": 1.46}, "without_it_on_the_same_k_points": {"sizes_of_spin_moments_μB": {"Ir": 0.73, "O": {"from": 0.07, "to": 0.19}}, "net_spin_moment_μB_per_formula_unit": 1.67}, "list_of_orders": [{"order": "the ground state's order (spins opposed in none of the Ir–Ir pairs at 3.28 Å, 2/3 at 5.68 Å and 2/3 at 5.73 Å)", "energy_meV_per_magnetic_atom": -8.6}, {"order": "spins opposed in none of the Ir–Ir pairs at 3.28 Å, 1/3 at 5.68 Å and 2/3 at 5.73 Å", "energy_meV_per_magnetic_atom": -5.9}, {"order": "spins opposed in none of the Ir–Ir pairs at 3.28 Å, 2/3 at 5.68 Å and none at 5.73 Å", "energy_meV_per_magnetic_atom": -5.3}, {"order": "parallel spins", "energy_meV_per_magnetic_atom": 0}, {"order": "spins opposed in all of the Ir–Ir pairs at 3.28 Å, 2/3 at 5.68 Å and 2/3 at 5.73 Å", "energy_meV_per_magnetic_atom": 8.9}]}, "structure": {"cell": {"a": 9.874, "c": 3.279}, "sites": [["Sr", "2c", "1/3", "2/3", 0], ["Sr", "3f", 0.2805, 0, 0], ["Ir", "3g", 0.6647, 0, 0.5], ["O", "3f", 0.5409, 0, 0], ["O", "3f", 0.7905, 0, 0], ["O", "6k", 0.214, 0.4416, 0.5]], "relaxed_in": "r²SCAN", "starting_structure": "a guess, made by putting other elements into another crystal's structure, and relaxing or resizing it with learned potentials"}, "ground_state": {"method": "r²SCAN", "program": "The DFT code, and the DFT code for spin–orbit coupling, in r²SCAN's locally collinear form", "energy_above_hull_meV_per_atom": 0}, "notes_on_the_results": {"notes": ["By their coarse meshes of k-points, the list's energies can be several meV off.", "The polarisation is averaged over about 0.1 eV, and is negative since it favours the minority spin.", "The magnetic order is undecided, since the lowest states are too close to rank with confidence. One of them has opposed spins and no net moment, and the values are for another. Spins are parallel out to 3.28 Å, and opposed in 2/3 of the Ir–Ir pairs at 5.68 Å and in 2/3 at 5.73 Å.", "This is the lowest state found from nine collinear starts. The list's distances and energies, per Ir, are from rougher runs with fewer k-points, on the structure relaxed from parallel spins. With the full k-points, and relaxed only where that promised a gain, this state lies 9.0 meV per Ir below parallel spins. Relaxing this order promised next to no gain, so its structure is the one to which the parallel start relaxed. The list leaves out further states, from +10.0 up.", "It isn't a half-metal: the majority spin has a gap of 0.16 eV, but the Fermi level lies 0.21 eV above it.", "With spin–orbit coupling, Ir's spin density can point many ways within each atom, and r²SCAN has no unique form for that. The run with it takes the locally collinear form, which follows the spin's direction at each point. The gap and Ir's spin can depend strongly on that choice, and on the code. The projected form, which is the DFT code's default and takes only the spin along one axis, tends to give narrower gaps, and the multicollinear form wider ones. None is known to be the most accurate.", "The integral of the spin density's size, whatever its direction, is 4.63 μB per formula unit with the coupling and 5.19 without it."]}}